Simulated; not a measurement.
{"formula": "Cu3Sc2(SeO3)6", "space_group": "P2_1/c", "property": "magnetic ground state among collinear orders", "method": {"name": "r²SCAN", "program": "dft", "known_error": "On insulators without a U in our tests, it told rightly whether a magnet has a net moment or is an antiferromagnet in 124 of 135, missed measured ordered moments by 0.4 μB on average, and gave an order to 9 of 22 that really have none. Its competing phases and elements may have used any of our builds. Put on one zero, their energies agreed within 0.13 meV per atom in nine of ten, but about one magnetic run in fifty ended in another state."}, "notes": ["The moments are spins alone, and a site's is that within a sphere whose radius is about 0.4 of its atom's shortest bond.", "A label such as Cu1 counts that element's sites, in the structure's order."], "caution": "Some of these results are doubtful; see the notes after them.", "structure": {"cell": {"a": 5.54, "b": 19.459, "c": 9.287, "beta": 124.14}, "sites": [["Cu", "2a", 0, 0, 0], ["Cu", "4e", 0.2934, 0.0127, 0.6749], ["Sc", "4e", 0.2734, 0.1538, 0.2405], ["Se", "4e", 0.0262, 0.7201, 0.0527], ["Se", "4e", 0.2323, 0.5905, 0.8542], ["Se", "4e", 0.4263, 0.6131, 0.4776], ["O", "4e", 0.0089, 0.7101, 0.2289], ["O", "4e", 0.0674, 0.196, 0.9925], ["O", "4e", 0.0848, 0.5766, 0.397], ["O", "4e", 0.1234, 0.5352, 0.9535], ["O", "4e", 0.2966, 0.5328, 0.7366], ["O", "4e", 0.3337, 0.0555, 0.8721], ["O", "4e", 0.392, 0.7236, 0.148], ["O", "4e", 0.4221, 0.1042, 0.4799], ["O", "4e", 0.4747, 0.5904, 0.3174]], "relaxed_in": "r²SCAN", "starting_structure": "a guess, made by putting other elements into another crystal's structure, and relaxing or resizing it with learned potentials"}, "values": {"magnetic_order": "antiferromagnetic", "kind_of_order_is_decided_in_this_method": true, "net_moment_μB_per_formula_unit": 0.0, "site_moments_μB": {"Cu1": [0.68, -0.68], "Cu2": [0.68, -0.68], "O3": [0.06, -0.06], "O5": [0.1, -0.1], "O6": [0.07, -0.07]}, "list_of_orders": [{"order": "the ground state's order (spins opposed in all of the Cu2–Cu2 pairs at 3.06 Å, none of the Cu1–Cu2 pairs at 3.36 Å, all at 4.16 Å and half at 9.61 Å)", "energy_meV_per_magnetic_atom": -13.4}, {"order": "spins opposed in all of the Cu2–Cu2 pairs at 3.06 Å, none of the Cu1–Cu2 pairs at 3.36 Å, none at 4.16 Å and half at 9.61 Å", "energy_meV_per_magnetic_atom": -13.1}, {"order": "spins opposed in all of the Cu2–Cu2 pairs at 3.06 Å, half of the Cu1–Cu2 pairs at 3.36 Å, half at 4.16 Å and half at 9.61 Å", "energy_meV_per_magnetic_atom": -11.9}, {"order": "parallel spins", "energy_meV_per_magnetic_atom": 0}]}, "ground_state": {"method": "r²SCAN", "program": "dft", "energy_above_hull_meV_per_atom": 0}, "notes_on_the_results": {"notes": ["By their coarse meshes of k-points, the list's energies can be several meV off.", "Spins are opposed in all of the Cu2–Cu2 pairs at 3.08 Å and in none of the Cu1–Cu2 pairs at 3.35 Å.", "This is the lowest state found from 18 collinear starts. The list's distances and energies, per Cu, are from rougher runs with fewer k-points, on the structure relaxed from parallel spins. With the two compared states relaxed and with the full k-points, this state lies 14.8 meV per Cu below parallel spins. The list leaves out further states, from −11.2 up.", "Without a U, the gap in r²SCAN of a compound with moments on an open d shell can be several times too narrow."]}}